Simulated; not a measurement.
{"formula": "Lu4Hf3O12", "space_group": "P-1", "property": "orbital make-up of the electronic states", "method": {"name": "r²SCAN, with Löwdin's projections of the states", "program": "our DFT code", "known_error": "In our tests on 61 crystals, our DFT code and VASP agreed within 0.05 eV on a centre and 1 point on a share nine times in ten, but another choice of orbitals often changes a share by 10 to 60% of itself, and typically moves a centre by 0.1 eV, or by 0.3 for an early metal's d and 0.7 for a metal's p."}, "notes": ["Our DFT code projects the states on free atoms' orbitals, made orthogonal by Löwdin's method, and our own script averages over energy, so counts and shares are approximate.", "A shell's centre is the mean energy of the middle 80% of its filled states, over all its element's atoms, and its marks are the means around their 10% and 90% points. Its count includes its share of the bonds, so a formally empty shell has one too.", "What a shell has below the lowest energy that is counted, as in the 2s bands of N, O and F, is left out, so its count can be short.", "Energies are from the valence-band top, and states are counted down to −12 eV. A shell may have gaps between its marks, so its centre is a mean and needn't be a level. Weight in a distant band can pull a mark far out, and the centre too.", "The shares of the highest filled and the lowest empty state are means over any states that are degenerate with them. Those within 0.3 eV can differ, since a flatter band nearby can outweigh that state.", "The rest of the states lies in shells that aren't named, such as most elements' outer s, or in no orbital, as between the atoms. At the lowest empty state it is so large that the named shells are a poor description. Most metals' empty p shells aren't projected on, so their neighbours' counts and shares take in part of that weight.", "The d shell of Lu is wide enough to take in part of the neighbours' states, so its weight in the filled states can be too high.", "r²SCAN puts Lu's filled 4f levels too high, so their centre is too shallow, and their share of the highest filled states can be too high.", "These states are calculated without spin–orbit coupling, which would split Hf 5d and Lu 4f.", "The remaining notes are on the crystal's structure and ground state.", "The gap in r²SCAN is typically 20 to 30% too narrow, by our tests.", "With spin–orbit coupling a gap in r²SCAN is usually too narrow, so it needn't be nearer the real one than the gap without."], "values": {"filled_shells": {"Lu 5d": {"electrons_per_atom": 1.2, "centre_eV": -2.7, "lower_mark_eV": -4.0, "upper_mark_eV": -0.9}, "Lu 4f": {"electrons_per_atom": 14.0, "centre_eV": -1.46, "lower_mark_eV": -2.0, "upper_mark_eV": -0.9}, "Hf 5d": {"electrons_per_atom": 1.7, "centre_eV": -3.11, "lower_mark_eV": -4.1, "upper_mark_eV": -1.3}, "O 2p": {"electrons_per_atom": 4.9, "centre_eV": -2.08, "lower_mark_eV": -3.8, "upper_mark_eV": -0.4}}, "shares_within_0.3_eV_of_the_valence_band_top_percent": {"O 2p": 77, "Lu 4f": 18, "Lu 5d": 2, "Hf 5d": 1, "the rest": 2}, "shares_within_0.3_eV_of_the_conduction_band_bottom_percent": {"Hf 5d": 58, "Lu 5d": 19, "O 2p": 10, "the rest": 13}, "shares_of_the_highest_filled_state_percent": {"O 2p": 79, "Lu 4f": 17, "Lu 5d": 1, "the rest": 2}, "shares_of_the_lowest_empty_state_percent": {"Hf 5d": 36, "O 2p": 7, "Lu 5d": 4, "the rest": 52}}, "structure": {"cell": {"a": 6.237, "b": 6.259, "c": 6.438, "alpha": 99.86, "beta": 98.75, "gamma": 99.48}, "sites": [["Lu", "2i", 0.3063, 0.1349, 0.6112], ["Lu", "2i", 0.3882, 0.6986, 0.8662], ["Hf", "1a", 0, 0, 0], ["Hf", "2i", 0.1509, 0.6039, 0.3291], ["O", "2i", 0.0284, 0.6771, 0.8864], ["O", "2i", 0.0822, 0.9185, 0.3075], ["O", "2i", 0.1721, 0.4267, 0.5736], ["O", "2i", 0.3157, 0.0699, 0.941], ["O", "2i", 0.4142, 0.5812, 0.1787], ["O", "2i", 0.4149, 0.8116, 0.5681]], "relaxed_in": "r²SCAN", "starting_structure": "a guess, made by putting other elements into another crystal's structure, and relaxing or resizing it with learned potentials"}, "ground_state": {"method": "r²SCAN", "program": "our DFT code", "energy_above_hull_meV_per_atom": 0, "magnetic_order": "none"}, "run_times": {"this_property": ["Our DFT code, r²SCAN single point with density of states (19 atoms, 4×4×4 k-mesh, 9×9×9 k-mesh for the density of states): 62 s on 16 vCPUs (AMD EPYC)."]}}